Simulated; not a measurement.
{"formula": "Fr2IBr", "space_group": "R-3m", "property": "orbital make-up of the electronic states", "method": {"name": "r²SCAN+rVV10, with Löwdin's projections of the states", "program": "our DFT code", "known_error": "In our tests on 61 crystals, our DFT code and VASP agreed within 0.05 eV on a centre and 1 point on a share nine times in ten, but another choice of orbitals often changes a share by 10 to 60% of itself, and typically moves a centre by 0.1 eV, or by 0.3 for an early metal's d and 0.7 for a metal's p."}, "notes": ["Our DFT code projects the states on free atoms' orbitals, made orthogonal by Löwdin's method, and our own script averages over energy, so counts and shares are approximate.", "A shell's centre is the mean energy of the middle 80% of its filled states, over all its element's atoms, and its marks are the means around their 10% and 90% points. Its count includes its share of the bonds, so a formally empty shell has one too.", "Energies are from the valence-band top, and states are counted down to −17 eV. A shell may have gaps between its marks, so its centre is a mean and needn't be a level. Weight in a distant band can pull a mark far out, and the centre too.", "The shares of the highest filled and the lowest empty state are means over any states that are degenerate with them. Those within 0.3 eV can differ, since a flatter band nearby can outweigh that state.", "These states are calculated without spin–orbit coupling, which would split Br 4p and I 5p.", "The remaining notes are on the crystal's structure and ground state.", "Nearly all the compounds of Fr from which the hull is built are copies of like elements' compounds, so a missing competing phase is likelier than usual.", "The gap of a halide in r²SCAN+rVV10 is typically 25 to 35% too narrow, by our tests.", "With spin–orbit coupling a gap in r²SCAN+rVV10 is usually too narrow, so it needn't be nearer the real one than the gap without."], "caution": "Some of these results are doubtful; see the notes after them.", "values": {"filled_shells": {"I 5p": {"electrons_per_atom": 5.7, "centre_eV": -0.18, "lower_mark_eV": -0.6, "upper_mark_eV": -0.1}, "Br 4p": {"electrons_per_atom": 5.8, "centre_eV": -0.74, "lower_mark_eV": -1.0, "upper_mark_eV": -0.4}}, "shares_within_0.3_eV_of_the_valence_band_top_percent": {"I 5p": 86, "Br 4p": 9, "the rest": 5}, "shares_within_0.3_eV_of_the_conduction_band_bottom_percent": {"I 5p": 1, "Br 4p": 1, "the rest": 98}, "shares_of_the_highest_filled_state_percent": {"I 5p": 92, "Br 4p": 6, "the rest": 2}, "shares_of_the_lowest_empty_state_percent": {"the rest": 100}}, "structure": {"cell": {"a": 5.366, "c": 26.287}, "sites": [["Fr", "6c", 0, 0, 0.2439], ["I", "3a", 0, 0, 0], ["Br", "3b", 0, 0, 0.5]], "relaxed_in": "r²SCAN+rVV10", "starting_structure": "a guess, made by putting other elements into another crystal's structure, with its cell estimated from like compounds, by learned potentials and a fit to DFT's volumes"}, "ground_state": {"method": "r²SCAN+rVV10", "program": "our DFT code", "energy_above_hull_meV_per_atom": 58, "magnetic_order": "none"}, "notes_on_the_results": {"notes": ["The rest of the states lies in shells that aren't named, such as most elements' outer s, or in no orbital, as between the atoms. At the conduction-band bottom it is so large that the named shells are a poor description. Most metals' empty p shells aren't projected on, so their neighbours' counts and shares take in part of that weight."]}, "run_times": {"this_property": ["Our DFT code, r²SCAN+rVV10 single point with density of states (4 atoms, 6×6×6 k-mesh, 12×12×12 k-mesh for the density of states): 17 s on 16 vCPUs (Intel Xeon)."]}}